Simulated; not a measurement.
{"subject": "Segregation of Ni to the Σ11 (332)[1-10] symmetric tilt boundary of Cu (fcc)", "series": ["Guests at the Σ11 (332)[1-10] symmetric tilt boundary of Cu (fcc), in which the guest changes", "Ni at the grain boundaries of Cu (fcc), in which the boundary changes", "Ni at the Σ11 (332)[1-10] symmetric tilt boundary of fcc metals, in which the host changes"], "method": "Plane-wave PAW r²SCAN, at a cutoff of 480 eV, with no spin–orbit coupling, zero-point energy or entropy. The periodic cell has 248 sites and one guest for every 1.20 nm² of the boundary, 10.1 Å from its images. Its size is fixed, and its second boundary, whose atoms are held, is 12.1 Å away. The learned potential PET-MAD proposed forms at the boundary from 25 starts. r²SCAN relaxed 10 of those forms, mostly the likeliest to be lowest. The perfect crystal, in a cell of 108 sites, was searched likewise. The starts had the guest both on sites and in holes, and an atom that it replaces goes to the perfect crystal. A guest beside a vacancy wasn't tried, and a large one may lie lower there. Relaxations ran to 0.015 eV/Å, looser than the program's default, on 4 k-points with a Gaussian smearing of 0.25 eV. Each energy is a single point on 21 k-points, at a smearing of 0.15 eV, with a search for lower electronic states, extrapolated to no smearing. In those the program solves a few k-points and interpolates to the rest, which isn't its default, and the search's trials take a coarser mesh. The other cells' meshes are about as dense. The other methods are such single points on r²SCAN's lowest structures, scaled to their own volume of Cu: PBEsol (360 eV, lengths × 0.9964) and RPBE (360 eV, lengths × 1.0269). Neighbours are an element's atoms up to 1.25 times as far as its nearest. A segregation energy is a form's energy less that of the guest's lowest form in the perfect crystal, so a negative one means that the boundary binds it. Whether the guest would dissolve or precipitate isn't tested.", "known_errors": "In our tests on 14 cases in metals, twice the area moved the lowest segregation energy by 0.04 eV on average (6% of the mean size, and at most 0.20 eV), and the change in the work of separation by 0.05 eV on average (5% of the mean size, and at most 0.39 eV). Harder searches on other potentials found a form over 0.05 eV lower, in the bulk or at the boundary, in none of 40 random cases, and on the faces in 1 of 40.", "lab_check": "This sort missed its lab check, of segregation energies in metals. Differences between guests' enthalpies in one metal were off by 0.43 eV, or 139% of their measured size. The median of three of our higher-energy boundaries stood for a polycrystal. Ours is the lowest site's energy at 0 K, while a measurement is made hot, and averages over many sites.", "clean_boundary": {"method": "r²SCAN", "crystal": "fcc", "sigma": 11, "disorientation_deg": 50.48, "energy_J_m2": 0.771, "excess_volume_A": 0.24, "work_of_separation_J_m2": 2.65, "roomiest_hole_radius_A": 2.02, "roomiest_hole_radius_in_the_bulk_A": 1.79, "repeat_in_coincidence_cells": 1, "found_by": "A search of 1,352 trials on interatomic potentials, ranked by the learned PET-MAD, varied the grains' slide, the boundary's number of atoms and its repeat, at the crystal's composition. r²SCAN relaxed the lowest candidates, and this is the lowest of those that ended soundly, or the simplest that ties with it."}, "in_the_perfect_crystal": [{"form": "in place of Cu", "r²SCAN": {"site_without_the_guest": {"neighbours": "12 Cu at a mean 2.53 Å", "Voronoi_volume_A3": 11.4}, "guest_to_neighbours_A": {"Cu": [2.51, 2.51, 2.52, 2.52, 2.52, 2.52, 2.52, 2.52, 2.52, 2.52, 2.52, 2.52]}, "guest_Voronoi_volume_A3": 11.3, "largest_move_of_the_host_A": 0.01, "guest_Bader_charge_e": -0.08}}], "at_the_boundary": [{"form": "in place of Cu, 2.7 Å from the plane", "such_places_per_nm2": 6.67, "r²SCAN": {"site_without_the_guest": {"neighbours": "12 Cu at a mean 2.53 Å", "Voronoi_volume_A3": 11.5}, "guest_to_neighbours_A": {"Cu": [2.39, 2.47, 2.49, 2.5, 2.52, 2.52, 2.52, 2.52, 2.56, 2.56, 2.59, 2.59]}, "guest_Voronoi_volume_A3": 11.3, "largest_move_of_the_host_A": 0.03, "guest_Bader_charge_e": -0.07, "segregation_energy_eV": 0.0}}, {"form": "in place of Cu, 3.0 Å from the plane (the tightest site)", "such_places_per_nm2": 6.67, "r²SCAN": {"site_without_the_guest": {"neighbours": "12 Cu at a mean 2.53 Å", "Voronoi_volume_A3": 11.4}, "guest_to_neighbours_A": {"Cu": [2.48, 2.48, 2.49, 2.49, 2.49, 2.52, 2.52, 2.52, 2.52, 2.54, 2.54, 2.58]}, "guest_Voronoi_volume_A3": 11.2, "largest_move_of_the_host_A": 0.02, "guest_Bader_charge_e": -0.08, "segregation_energy_eV": 0.01}}, {"form": "in place of Cu, 3.3 Å from the plane", "such_places_per_nm2": 6.67, "r²SCAN": {"site_without_the_guest": {"neighbours": "12 Cu at a mean 2.54 Å", "Voronoi_volume_A3": 11.5}, "guest_to_neighbours_A": {"Cu": [2.48, 2.49, 2.5, 2.51, 2.51, 2.52, 2.52, 2.53, 2.54, 2.54, 2.57, 2.57]}, "guest_Voronoi_volume_A3": 11.4, "largest_move_of_the_host_A": 0.02, "guest_Bader_charge_e": -0.08, "segregation_energy_eV": 0.02}}, {"form": "in place of Cu, 1.4 Å from the plane", "such_places_per_nm2": 6.67, "r²SCAN": {"site_without_the_guest": {"neighbours": "12 Cu at a mean 2.54 Å", "Voronoi_volume_A3": 11.5}, "guest_to_neighbours_A": {"Cu": [2.44, 2.44, 2.45, 2.49, 2.5, 2.52, 2.52, 2.55, 2.56, 2.56, 2.63, 2.63]}, "guest_Voronoi_volume_A3": 11.3, "largest_move_of_the_host_A": 0.03, "guest_Bader_charge_e": -0.09, "segregation_energy_eV": 0.03}}, {"form": "in place of Cu, 2.4 Å from the plane", "such_places_per_nm2": 6.67, "r²SCAN": {"site_without_the_guest": {"neighbours": "11 Cu at a mean 2.50 Å", "Voronoi_volume_A3": 11.5}, "guest_to_neighbours_A": {"Cu": [2.41, 2.41, 2.42, 2.43, 2.49, 2.49, 2.5, 2.52, 2.52, 2.55, 2.56]}, "guest_Voronoi_volume_A3": 11.3, "largest_move_of_the_host_A": 0.03, "guest_Bader_charge_e": -0.11, "segregation_energy_eV": 0.04}}, {"form": "in place of Cu, 3.6 Å from the plane", "such_places_per_nm2": 6.67, "r²SCAN": {"site_without_the_guest": {"neighbours": "12 Cu at a mean 2.56 Å", "Voronoi_volume_A3": 11.9}, "guest_to_neighbours_A": {"Cu": [2.45, 2.47, 2.47, 2.52, 2.52, 2.54, 2.54, 2.56, 2.56, 2.62, 2.63, 2.64]}, "guest_Voronoi_volume_A3": 11.6, "largest_move_of_the_host_A": 0.05, "guest_Bader_charge_e": -0.07, "segregation_energy_eV": 0.06}}, {"form": "in place of Cu, 1.5 Å from the plane (the roomiest site)", "such_places_per_nm2": 6.67, "r²SCAN": {"site_without_the_guest": {"neighbours": "12 Cu at a mean 2.63 Å", "Voronoi_volume_A3": 12.9}, "guest_to_neighbours_A": {"Cu": [2.49, 2.49, 2.51, 2.52, 2.55, 2.56, 2.58, 2.58, 2.62, 2.63, 2.83, 2.93]}, "guest_Voronoi_volume_A3": 12.6, "largest_move_of_the_host_A": 0.03, "guest_Bader_charge_e": -0.05, "segregation_energy_eV": 0.14}}], "lowest_form": {"segregation_energy_eV": {"r²SCAN": 0.0, "PBEsol": 0.0, "RPBE": 0.0}, "agreement": "In r²SCAN, PBEsol and RPBE the value is within 0.05 eV of zero."}, "cohesion": {"method": "The cell is parted at the weakest cut that was found for the clean boundary (others may be as weak) by 13 Å of vacuum, with a dipole correction, and relaxed. The change in the work of separation is the guest's energy on the faces less that in its lowest form at the boundary (Rice and Wang's measure), so a positive one strengthens it and a negative one embrittles it. This is ideal brittle parting, with no plasticity, and it matters only as far as the guest gathers there. r²SCAN relaxed 4 of the potential's forms on the faces.", "lab_check": "This sort passed its lab check, of the sign of a guest's effect on cohesion in metals. Most of those measurements are loose, and the size of the change is unchecked.", "with_the_guest_in_its_lowest_form_on_or_just_under_either_face": {"form": "in place of Cu, 2.9 Å beneath the outermost plane of a face", "r²SCAN": {"site_without_the_guest": {"neighbours": "12 Cu at a mean 2.52 Å", "Voronoi_volume_A3": 11.3}, "guest_to_neighbours_A": {"Cu": [2.47, 2.48, 2.49, 2.5, 2.51, 2.51, 2.52, 2.52, 2.52, 2.52, 2.53, 2.53]}, "guest_Voronoi_volume_A3": 11.2, "largest_move_of_the_host_A": 0.04, "guest_Bader_charge_e": -0.06, "change_in_work_function_eV": 0.0, "segregation_energy_eV": 0.01}, "change_in_work_of_separation_eV_per_guest": {"r²SCAN": 0.01, "PBEsol": 0.01, "RPBE": 0.01}, "at_this_coverage": {"r²SCAN": {"J_m2": 0.0, "percent_of_the_clean_work": 0.1}}, "agreement": "In r²SCAN, PBEsol and RPBE the value is within 0.05 eV of zero."}, "with_the_guest_left_where_that_cut_finds_it": "That cut misses the guest, which stays 2.2 Å under a face."}, "structure": {"about": "The lowest form at the boundary, relaxed in r²SCAN, in Å, from the guest outwards. The boundary is normal to z.", "cell": [[10.113, 0.0, 0.0], [5.057, 11.859, 0.0], [0.0, 0.0, 24.108]], "atoms": "Ni 0.00 0.00 0.00; Cu 0.00 1.15 2.10; Cu 0.00 -1.10 -2.21; Cu -1.26 -2.14 -0.29; Cu 1.26 -2.14 -0.28; Cu -2.52 0.00 0.00; Cu 2.52 0.00 0.00; Cu -1.25 1.07 -1.91; Cu 1.26 1.07 -1.91; Cu 1.26 2.20 0.33; Cu -1.26 2.20 0.33; Cu 1.26 -1.00 2.03; Cu -1.26 -1.00 2.03; Cu 2.53 1.16 2.10; Cu -2.53 1.16 2.10; Cu 0.00 -3.11 1.63; Cu -2.53 -1.11 -2.22; Cu 2.53 -1.11 -2.22; Cu 0.00 3.23 -1.49; Cu 1.26 0.52 4.10; Cu -2.52 -3.11 1.63; Cu -1.26 -3.29 -2.51; Cu 1.26 -3.29 -2.51; Cu -1.27 0.52 4.10; Cu 2.53 -3.11 1.63; Cu -1.26 -0.04 -4.14; Cu 1.26 -0.04 -4.14; Cu -2.53 3.23 -1.49; Cu 2.53 3.23 -1.49; Cu 0.00 4.19 1.20; Cu -3.79 -2.14 -0.29; Cu 3.79 -2.14 -0.29; Cu -3.79 1.07 -1.92; Cu 3.79 1.07 -1.92; Cu 0.00 -4.35 -0.59; Cu 0.00 2.16 -3.83; Cu 3.79 2.22 0.33; Cu -3.79 2.22 0.33; Cu 3.79 -1.01 2.04; Cu -3.79 -1.01 2.04; Cu 0.00 -1.73 4.18; Cu 0.00 2.81 3.76; Cu 0.00 -2.22 -4.43; Cu 2.52 4.20 1.20; Cu -2.53 4.20 1.20; Cu -5.06 0.00 0.00; Cu 2.53 -4.34 -0.59; Cu -2.53 -4.34 -0.59; Cu -2.52 2.15 -3.83; Cu 2.53 2.15 -3.83; Cu 2.53 -1.73 4.17; Cu -2.53 -1.73 4.18; Cu 2.53 2.82 3.77; Cu -2.53 2.82 3.77; Cu 1.26 5.28 -0.88; Cu -1.26 5.28 -0.88; Cu -1.26 4.27 -3.33; Cu 1.26 4.27 -3.33; Cu 2.53 -2.22 -4.44; Cu -2.53 -2.22 -4.44; Cu 5.05 1.16 2.10; Cu 3.79 0.52 4.11; Cu -3.79 -3.29 -2.51; Cu -3.80 0.52 4.11; Cu -3.79 -0.04 -4.14; Cu 3.79 -0.04 -4.14; Cu -5.05 -1.11 -2.22; Cu 1.26 -5.41 1.29; Cu -1.27 -5.41 1.29; Cu 0.00 -4.77 3.29; Cu 1.26 4.92 3.34; Cu -1.27 4.92 3.34; Cu 0.00 1.02 -6.06; Cu -5.05 -3.11 1.63; Cu 0.00 -5.48 -2.82; Cu 5.06 3.23 -1.49; Cu 0.00 1.58 5.99; Cu 2.53 -4.77 3.29; Cu -2.53 -4.77 3.29; Cu 1.26 -3.71 5.06; Cu -1.27 -3.71 5.06; Cu -1.26 -0.66 6.26; Cu 1.26 -0.66 6.26; Cu 3.79 5.28 -0.88; Cu 1.26 -4.40 -4.74; Cu -1.26 -4.40 -4.74; Cu -1.26 -1.18 -6.37; Cu 1.26 -1.18 -6.37; Cu 3.79 4.27 -3.33; Cu -2.53 1.02 -6.06; Cu 2.53 1.02 -6.06; Cu 2.53 -5.48 -2.82; Cu -2.53 -5.48 -2.82; Cu 5.05 4.20 1.21; Cu 2.53 1.58 5.99; Cu -2.53 1.58 5.99; Cu -5.06 -4.35 -0.60; Cu 5.06 2.15 -3.84; Cu -3.80 -5.41 1.29; Cu -1.26 3.25 -5.78; Cu 1.27 3.25 -5.78; Cu -5.06 -1.73 4.19; Cu 5.05 2.82 3.77; Cu 1.26 3.78 5.68; Cu -1.27 3.78 5.68; Cu 3.79 4.92 3.34; Cu -5.06 -2.22 -4.44; Cu -3.79 -3.71 5.06; Cu 3.79 -0.66 6.27; Cu -3.79 -0.66 6.27; Cu 0.00 -2.71 6.88; Cu 0.00 5.31 -5.17; Cu 0.00 -3.32 -6.66; Cu -3.79 -4.40 -4.74; Cu -3.79 -1.18 -6.37; Cu 3.79 -1.18 -6.37; Cu -6.32 -3.29 -2.51; Cu 3.79 3.25 -5.78; Cu -5.06 -4.77 3.29; Cu 3.79 3.78 5.68; Cu 2.53 -2.71 6.88; Cu -2.53 -2.71 6.88; Cu -2.53 5.31 -5.17; Cu 2.53 5.31 -5.17; Cu -2.53 -3.32 -6.66; Cu 2.53 -3.32 -6.66; Cu 5.06 1.02 -6.06; Cu -5.06 -5.48 -2.82; Cu 5.05 1.58 5.99; Cu 0.00 5.93 5.39; Cu 0.00 0.44 8.21; Cu 6.32 5.28 -0.88; Cu 0.00 -0.22 -8.29; Cu -1.26 2.08 -7.94; Cu 1.27 2.08 -7.94; Cu 6.32 4.27 -3.33; Cu 2.53 5.93 5.39; Cu -6.32 -5.41 1.29; Cu 1.26 2.64 7.91; Cu -1.26 2.64 7.91; Cu -2.53 0.44 8.21; Cu 2.53 0.44 8.21; Cu -2.53 -0.22 -8.29; Cu 2.53 -0.22 -8.29; Cu 6.32 4.92 3.34; Cu 1.26 -4.86 7.31; Cu -1.26 -4.86 7.31; Cu -6.32 -3.71 5.06; Cu -5.06 -2.71 6.88; Cu 5.06 5.30 -5.17; Cu -1.26 -1.67 8.72; Cu 1.26 -1.67 8.72; Cu 0.00 4.33 -7.86; Cu -5.06 -3.32 -6.66; Cu -1.26 -5.54 -6.99; Cu 1.27 -5.54 -6.99; Cu 0.00 4.82 7.62; Cu -3.79 2.08 -7.94; Cu -6.32 -4.40 -4.74; Cu 3.79 2.08 -7.94; Cu -1.26 -2.32 -8.71; Cu 1.27 -2.32 -8.71; Cu 3.79 2.64 7.91; Cu -3.79 2.64 7.91; Cu 6.32 3.25 -5.78; Cu 6.32 3.78 5.68; Cu -2.53 4.33 -7.86; Cu 2.53 4.33 -7.86; Cu -2.53 4.82 7.62; Cu 2.53 4.82 7.62; Cu 5.05 5.93 5.39; Cu -3.79 -4.86 7.31; Cu 5.06 0.44 8.21; Cu -3.79 -1.67 8.72; Cu 3.79 -1.67 8.72; Cu -3.79 -5.54 -6.99; Cu -5.06 -0.22 -8.29; Cu -3.79 -2.32 -8.71; Cu 3.79 -2.32 -8.71; Cu 0.00 -4.49 -8.76; Cu 0.00 -3.78 9.23; Cu 0.00 1.44 -9.95; Cu -2.53 -4.49 -8.76; Cu 2.53 -4.49 -8.76; Cu 2.53 -3.78 9.23; Cu -2.53 -3.78 9.23; Cu 5.06 4.33 -7.86; Cu 1.26 1.53 10.13; Cu -1.26 1.53 10.13; Cu 5.06 4.82 7.62; Cu -2.53 1.44 -9.95; Cu 2.53 1.44 -9.95; Cu 0.00 3.71 9.83; Cu 0.00 -0.63 10.56; Cu -1.26 3.61 -10.00; Cu 1.27 3.61 -10.00; Cu 2.53 3.71 9.83; Cu -2.53 3.71 9.83; Cu -6.32 -4.86 7.31; Cu -2.53 -0.63 10.56; Cu 2.53 -0.63 10.56; Cu 3.79 1.53 10.13; Cu -3.79 1.53 10.13; Cu -6.32 -5.54 -6.99; Cu 0.00 -1.60 -10.85; Cu 7.58 5.93 5.39; Cu -5.06 -4.49 -8.76; Cu -5.06 -3.78 9.23; Cu 5.06 1.44 -9.95; Cu -2.53 -1.60 -10.85; Cu 2.53 -1.60 -10.85; Cu -1.26 5.89 9.54; Cu 1.26 5.89 9.54; Cu 3.79 3.61 -10.00; Cu -1.26 -3.85 -10.77; Cu 1.27 -3.85 -10.77; Cu -1.26 -2.68 11.17; Cu 1.26 -2.68 11.17; Cu 5.05 3.71 9.83; Cu -5.06 -0.63 10.56; Cu -1.26 0.38 -11.72; Cu 1.27 0.38 -11.72; Cu 3.79 5.89 9.54; Cu 0.00 5.71 -10.43; Cu -3.79 -3.85 -10.77; Cu -5.06 -1.60 -10.85; Cu 3.79 -2.68 11.17; Cu -3.79 -2.68 11.17; Cu -2.53 5.71 -10.43; Cu 2.53 5.71 -10.43; Cu -3.79 0.39 -11.72; Cu 3.79 0.39 -11.72; Cu 0.00 2.60 12.05; Cu 6.32 3.61 -10.00; Cu 0.00 -4.91 11.45; Cu -2.53 2.60 12.05; Cu 2.53 2.60 12.05; Cu -2.53 -4.91 11.45; Cu 2.53 -4.91 11.45; Cu -1.26 4.75 11.77; Cu 1.26 4.75 11.77; Cu 6.32 5.89 9.54; Cu 5.06 5.71 -10.43; Cu -6.32 -3.85 -10.77; Cu 3.79 4.75 11.76; Cu 5.06 2.60 12.05; Cu -5.06 -4.91 11.45; Cu 6.32 4.75 11.76"}, "run_times": ["relaxations with the learned potential PET-MAD, which propose the guest's sites, 3 runs (108 to 248 atoms): 90 to 316 s each on 16 vCPUs (AMD EPYC, Intel Xeon).", "r²SCAN relaxation, 4 runs (108 to 109 atoms): 104 to 298 s each on 8 vCPUs (AMD EPYC).", "r²SCAN single point, with a search for lower electronic states, in the DFT code, 4 runs (108 to 248 atoms): 27 to 111 s each on one H200.", "PBEsol stresses of the perfect crystal, for its lattice, in the DFT code (1 atoms): 4 s on 16 vCPUs (AMD EPYC).", "PBEsol single point, with a search for lower electronic states, in the DFT code, 2 runs (108 atoms): 322 to 393 s each on 8 vCPUs (AMD EPYC).", "RPBE stresses of the perfect crystal, for its lattice, in the DFT code (1 atoms): 5 s on 16 vCPUs (AMD EPYC).", "RPBE single point, with a search for lower electronic states, in the DFT code, 2 runs (108 atoms): 355 to 446 s each on 8 vCPUs (AMD EPYC).", "r²SCAN relaxation (248 atoms): 397 s on 16 vCPUs (AMD EPYC).", "r²SCAN relaxation, 7 runs (248 atoms): 409 to 1,973 s each on 32 vCPUs (AMD EPYC, Intel Xeon).", "r²SCAN relaxation, 9 runs (248 to 249 atoms): 20 to 45 s each on one H100.", "r²SCAN single point, with a search for lower electronic states, in the DFT code, 9 runs (248 atoms): 67 to 119 s each on one H100.", "PBEsol single point, with a search for lower electronic states, in the DFT code, 3 runs (248 atoms): 48 to 78 s each on one H100.", "PBEsol single point, with a search for lower electronic states, in the DFT code, 2 runs (248 atoms): 46 to 61 s each on one H200.", "RPBE single point, with a search for lower electronic states, in the DFT code, 3 runs (248 atoms): 47 to 73 s each on one H100.", "RPBE single point, with a search for lower electronic states, in the DFT code, 2 runs (248 atoms): 42 to 70 s each on one H200.", "r²SCAN relaxation (248 atoms): 21 s on one H200."]}